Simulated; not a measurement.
{"property": "segregation of a dopant, solute or vacancy to a planar fault", "host": "Rh", "host_structure": "fcc", "fault": "coherent twin boundary on (1 1 1)", "guest": "interstitial N", "series": ["Interstitials at the coherent twin boundary on (1 1 1) in fcc Rh"], "definition": "A segregation energy is that of the cell with the guest at a site, less that with it at the reference, 7.7 Å from the fault's middle. A negative one means that the fault binds the guest.", "method": "r²SCAN, with plane waves and PAW, in a fixed periodic cell of 192 sites, in which the faults lie 18 Å apart and the guest 9.3 Å from its images. The learned potential PET-MAD, which knows no charge, relaxed 11 starts, in the empty spheres near the fault and far from it. r²SCAN relaxed every atom from 6 starts, among them the potential's lowest forms, keeping each start's symmetry. The plane waves faded out smoothly about a cutoff of 510 eV, with Gaussian smearing of 0.2 eV, and energies are taken to zero width. It was relaxed on 4×4×1 k-points, and its energy is on 7×7×2. The DFT code's search for lower electronic states ran on each final structure, on the coarser mesh, and included magnetic ones. PBEsol and RPBE repeated the main sites as single points on r²SCAN's structures, at 480 and 480 eV. The structures were scaled by 0.995 for PBEsol and 1.014 for RPBE, which brings the pure host to that functional's own volume. There is no spin–orbit coupling, and no vibration or temperature. Neighbours are listed out to 3.28 Å, or to 1.22 times the nearest one's distance if that is more.", "known_errors": "These segregation energies haven't been checked against measurements. Wider or longer cells, or denser k-meshes, moved the energies of ten substitutional solutes in nonmagnetic elemental metals by 0.005 eV (5%) on average, and at most by 0.02. Larger cells weren't tried in compounds. A search with three times the starts and no symmetry changed one of 13 cases drawn at random, none of them an interstitial, by over 0.01 eV. That was Ni in TiN, by 0.06, which can leave its site in several directions. A metal's expansion is an estimate, corrected by the finer mesh's stress and a guessed stiffness, and can differ by 0.05 Å from its relaxed structure's.", "segregation_energy_on_the_lowest_site_found_in_the_fault's_own_layers_eV": {"r2SCAN": 0.026, "PBEsol": 0.064, "RPBE": 0.053}, "agreement": "The methods agree on the sign. They span 0.038, or 80% of their mean size.", "lowest_site_near_the_fault": {"height_ang": -3.29, "segregation_energy_eV": {"r2SCAN": 0.018, "PBEsol": 0.012, "RPBE": 0.01}}, "sites": [{"height_ang": 0.64, "segregation_energy_eV": {"r2SCAN": 0.087}, "r2SCAN": {"neighbours_ang": "1 Rh at 1.840, 3 Rh at 1.864, 1 Rh at 2.924, 6 Rh at 3.130, 3 Rh at 3.188", "bader_charge_e": -0.79, "segregation_on_the_coarser_mesh_eV": 0.073}}, {"height_ang": -1.12, "segregation_energy_eV": {"r2SCAN": 0.026, "PBEsol": 0.064, "RPBE": 0.053}, "r2SCAN": {"neighbours_ang": "3 Rh at 1.996, 3 Rh at 2.011", "bader_charge_e": -0.92, "segregation_on_the_coarser_mesh_eV": 0.015}}, {"height_ang": -2.78, "segregation_energy_eV": {"r2SCAN": 0.124}, "r2SCAN": {"neighbours_ang": "1 Rh at 1.856, 3 Rh at 1.864, 6 Rh at 3.161, 3 Rh at 3.171, 3 Rh at 3.224", "bader_charge_e": -0.8, "segregation_on_the_coarser_mesh_eV": 0.101}}, {"height_ang": -3.29, "segregation_energy_eV": {"r2SCAN": 0.018, "PBEsol": 0.012, "RPBE": 0.01}, "r2SCAN": {"neighbours_ang": "3 Rh at 1.996, 3 Rh at 2.005", "bader_charge_e": -0.91, "segregation_on_the_coarser_mesh_eV": 0.012}}, {"height_ang": -6.01, "segregation_energy_eV": {"r2SCAN": 0.099}, "r2SCAN": {"neighbours_ang": "4 Rh at 1.862, 9 Rh at 3.167, 3 Rh at 3.216", "bader_charge_e": -0.8, "segregation_on_the_coarser_mesh_eV": 0.077}}, {"height_ang": -7.68, "role": "the reference", "stands_at_eV": 0.0, "r2SCAN": {"neighbours_ang": "6 Rh at 2.001", "bader_charge_e": -0.91}}], "relaxation_volume_at_the_reference_from_the_cell's_pressure_r2SCAN_ang3": 8.6, "clean_fault_r2SCAN": {"energy_mJ_per_m2": 118, "expansion_along_the_normal_ang": 0.0, "volume_for_each_site_ang3": 13.73}, "perfect_crystal_r2SCAN": {"space_group": "Fm-3m (225)", "unstrained_cell_to_which_the_indices_refer": {"a_ang": 3.801, "b_ang": 3.801, "c_ang": 3.801, "alpha": 90.0, "beta": 90.0, "gamma": 90.0}, "bulk_modulus_at_fixed_shape_and_sites_GPa": 281}, "structures_r2SCAN": {"about": "The atoms are those nearest the guest, in Å from it, with z along the fault's normal.", "cell_ang": [[8.063, -4.655, 0.0], [0.0, 9.311, 0.0], [0.0, 0.0, 35.118]], "at_a_height_of_-1.12_ang": ["N 0.000 0.000 0.000", "Rh -1.413 -0.816 -1.149", "Rh 0.000 1.632 -1.149", "Rh 1.413 -0.816 -1.149", "Rh 1.411 0.815 1.179", "Rh 0.000 -1.629 1.179", "Rh -1.411 0.815 1.179", "Rh 2.727 1.574 -1.100", "Rh 0.000 -3.148 -1.100", "Rh -2.727 1.574 -1.100", "Rh 0.000 0.000 -3.336", "Rh -2.722 -1.571 1.146", "Rh 2.722 -1.571 1.146", "Rh 0.000 3.143 1.146", "Rh -1.351 -0.780 3.368", "Rh 0.000 1.560 3.368", "Rh 1.351 -0.780 3.368", "Rh -1.356 3.882 -1.085", "Rh 2.684 -3.116 -1.085", "Rh 1.355 2.329 -3.293", "Rh 2.694 0.009 -3.293", "Rh -1.339 -2.337 -3.293", "Rh 1.339 -2.337 -3.293", "Rh -2.694 0.009 -3.293", "Rh -1.355 2.329 -3.293", "Rh 1.352 -3.878 1.135", "Rh -2.682 3.109 1.135", "Rh 2.698 1.558 3.364", "Rh 0.000 -3.116 3.364", "Rh -2.698 1.558 3.364"], "at_the_reference": ["N 0.000 0.000 0.000", "Rh -1.410 -0.814 -1.162", "Rh 0.000 1.629 -1.162", "Rh 1.410 -0.814 -1.162", "Rh 1.411 0.815 1.163", "Rh 0.000 -1.629 1.163", "Rh -1.411 0.815 1.163", "Rh 2.727 1.575 -1.121", "Rh 0.000 -3.149 -1.121", "Rh -2.727 1.575 -1.121", "Rh -2.728 -1.575 1.122", "Rh 2.728 -1.575 1.122", "Rh 0.000 3.150 1.122", "Rh 0.000 0.000 -3.364", "Rh 0.000 0.000 3.366", "Rh -1.355 3.880 -1.102", "Rh 2.683 -3.114 -1.102", "Rh 1.356 -3.880 1.104", "Rh -2.682 3.114 1.104", "Rh 1.353 2.328 -3.319", "Rh 2.692 0.008 -3.319", "Rh -1.340 -2.336 -3.319", "Rh 1.340 -2.336 -3.319", "Rh -2.692 0.008 -3.319", "Rh -1.353 2.328 -3.319", "Rh 1.339 2.336 3.321", "Rh 2.692 -0.008 3.321", "Rh -1.353 -2.328 3.321", "Rh 1.353 -2.328 3.321", "Rh -2.692 -0.008 3.321"]}, "run_times": ["r²SCAN relaxation of the perfect crystal, in the DFT code (1 atoms): 13 s on 8 vCPUs (AMD EPYC).", "r²SCAN relaxation of a fault, with single points of it and of the perfect crystal, in the DFT code (16 atoms): 461 s on 16 vCPUs (AMD EPYC).", "a search of a guest's sites and forms on the learned potential PET-MAD (192 atoms): 50 s on 16 vCPUs (Intel Xeon).", "r²SCAN runs of the wide cell without a guest, in the DFT code, 2 runs (192 atoms): 258 to 958 s each on 16 vCPUs (AMD EPYC).", "r²SCAN relaxation and single point of a guest at one site, in the DFT code, 6 runs (193 atoms): 2,522 to 5,566 s each on 32 vCPUs (AMD EPYC, Intel Xeon).", "PBEsol search for the perfect crystal's volume, in the DFT code (1 atoms): 7 s on 8 vCPUs (AMD EPYC).", "PBEsol single points on r²SCAN's structures, in the DFT code, 3 runs (193 atoms): 1,912 to 2,506 s each on 32 vCPUs (AMD EPYC 9755, Intel Xeon).", "RPBE search for the perfect crystal's volume, in the DFT code (1 atoms): 8 s on 8 vCPUs (AMD EPYC).", "RPBE single points on r²SCAN's structures, in the DFT code, 3 runs (193 atoms): 2,027 to 2,434 s each on 32 vCPUs (AMD EPYC 9755, Intel Xeon)."]}